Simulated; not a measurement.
{"material": "Ia-3 Gd₂O₃(110) on Pm-3m RbCaF₃(110)", "family": "junctions of semiconductors and insulators", "design": {"substrate": "RbCaF3", "film": "Gd2O3", "fit": 1}, "method": "One abrupt interface between two stoichiometric slabs in vacuum, at 0 K, with the film strained to the substrate. Indices are on the axes of each space group's standard setting. Each crystal was relaxed beforehand in r²SCAN+rVV10 in VASP. The learned potential PET-MAD ranked its faces and endings, and with D3 chose the arrangement, and but for magnetic metals and some other magnets set the film's thinning and inner displacements and each slab's far face, which DFT holds as they are. r²SCAN+rVV10 in our DFT code (PAW, 480 eV, dipole correction) relaxed up to 6 Å on each side of the interface, and the same atoms of each slab alone, for up to three pairs of endings. The values are those of the pair with the highest work of separation less the cost of its two cuts, which is the potential's less what the bare slabs gain in DFT. Band edges are those of the unstrained bulk crystals in HSE06, plus any spin–orbit shift from r²SCAN in VASP, lined up by the atoms' potentials in each slab's middle, and followed to the interface along any field there.", "check_against_measurements": {"summary": "The valence offsets were compared with published measurements on 103 pairs, whatever face was measured, and the conduction offsets on 40, many of them derived from measured gaps. They were 0.91 and 0.93 eV off (root mean square). Half of the valence offsets were within 0.38 eV, but 19 missed by over 1 eV, and the worst by 3.9 eV. Sorted afterwards, those with a face that is said to be made neutral by a partly filled plane, or with a warning of a field, did no better than predicting no change, and those with a gap of over 6 eV were about 1.2 eV off. The work and the dipole are unchecked. About a fifth of the library was added after this comparison: most of its magnets, ordered alloys and semimetals, every crystal of over 24 atoms, and those with Pr, Nd or a noble gas.", "properties": {"valence offset": {"bar": "missed, with a mean error in a change of 0.92 eV, against a bar of 0.35 and 1.76 for predicting no change", "least_change_taken_as_resolved": "0.95 eV"}, "conduction offset": {"bar": "missed, with a mean error in a change of 0.70 eV, against a bar of 0.35 and 1.42 for predicting no change", "least_change_taken_as_resolved": "0.95 eV"}}}, "known_limit": "Where our DFT code holds a lanthanide's 4f shell in the core, it uses pslibrary's PAW files with an added f projector. That projector was set by agreement with VASP, so a repeat in VASP isn't wholly independent.", "warnings": ["The 4f electrons of Gd are held in the core, as for a trivalent atom, by pslibrary's PAW files with an added f projector that was set by agreement with VASP.", "Only those faces of Gd₂O₃ that have small cells were tried, so it may have one of lower energy.", "Nothing tests how far the two crystals would react in time, or whether this interface could be grown. Other faces, endings or oxygen contents can give very different values."], "caution": "Some of these results are doubtful; see the notes after them.", "substrate": {"formula": "RbCaF3", "space_group": "Pm-3m", "lattice_lengths_A": [4.438, 4.438, 4.438], "face": "(110)", "cells_in_the_ending": 1, "outer_planes_before_relaxing": "F, RbCaF at 1.6 Å (the cut goes through a plane of F₂, and leaves it partly filled, with F)", "on_the_relaxed_bare_face": "each element's outermost atom lies at a depth of 0.0 Å for F, 0.5 Å for Rb and 1.0 Å for Ca", "hse06_gap_eV": 8.72, "r2scan_rvv10_gap_without_spin_orbit_coupling_eV": 7.38, "spin_orbit_coupling_included": true, "bare_ionisation_energy_eV": 9.61, "bare_electron_affinity_eV": 0.89}, "film": {"formula": "Gd2O3", "space_group": "Ia-3", "lattice_lengths_A": [10.717, 10.717, 10.717], "face": "(110)", "cells_in_the_ending": 1, "outer_planes_before_relaxing": "GdO₃, Gd₃O₂ at 0.4 Å, O at 0.6 Å, Gd₃O₃ at 2.1 Å", "on_the_relaxed_bare_face": "each element's outermost atom lies at a depth of 0.0 Å for O and 0.2 Å for Gd", "note": "The lattice lengths are the unstrained crystal's, and the bare levels the strained film's.", "hse06_gap_eV": 5.39, "r2scan_rvv10_gap_without_spin_orbit_coupling_eV": 4.34, "spin_orbit_coupling_included": true, "bare_ionisation_energy_eV": 5.93, "bare_electron_affinity_eV": 0.54}, "fit": "2 cells of Gd₂O₃(110) on 6 of RbCaF₃(110), with [001] along [1-12], in 167.1 Å² and 380 atoms; the film is strained by +1.4% and +1.4% in the plane and −0.9% along its normal", "values": {"valence_offset_eV": 2.76, "conduction_offset_eV": -0.56, "work_of_separation_J_per_m2": 1.06, "shortest_distance_across_A": 2.23, "interface_dipole_eV": -0.91, "alignment": "straddling (type I), with the lower conduction edge in Gd₂O₃ and the higher valence edge in Gd₂O₃"}, "standard_errors": {}, "definitions": {"valence_offset_eV": "The film's valence edge less the substrate's.", "conduction_offset_eV": "The film's conduction edge less the substrate's.", "work_of_separation_J_per_m2": "The energy to part the interface into two relaxed slabs, with the film still strained.", "shortest_distance_across_A": "The shortest distance between an atom of the substrate and one of the film.", "interface_dipole_eV": "How far joining raises the film's levels against the substrate's, from where a common vacuum level puts them."}, "search": ["the learned potential PET-MAD, with D3's dispersion, relaxed 64 placings of 2 pairs of endings, and has a work of separation of 1.14 J/m² for this one", "RbCaF₃ ends, before relaxing and in one cell of its face, in F, RbCaF at 1.6 Å (the cut goes through a plane of F₂, and leaves it partly filled, with F)", "Gd₂O₃ ends, before relaxing and in one cell of its face, in GdO₃, Gd₃O₂ at 0.4 Å, O at 0.6 Å, Gd₃O₃ at 2.1 Å", "the potential has no spin, and was given Y in place of Gd"], "other_endings": ["in the same DFT with Gd₂O₃ ending in Gd₃O₃, GdO₃ at 0.4 Å, GdO₃ at 1.9 Å, Gd₃O₂ at 2.2 Å, which ranks 0.09 J/m² behind: valence offset +3.15 eV, conduction offset −0.18 eV, dipole −0.73 eV and work of separation 0.97 J/m², with a bare ionisation energy of 5.73 eV for Gd₂O₃ and Gd–F nearest across (its joined cell's furthest atom, of F, moved 2.83 Å; less sure, for a rearranged joined cell and a rearranged bare slab)"], "bonding": "shortest distance across 2.23 Å (Gd–F, the film's atom first); contacts within 1.17 times their covalent radii and 0.7 Å of both atoms' shortest: Gd–F 6.0 per nm² at 2.23–2.35 Å, O–Ca 3.6 per nm² at 2.25–2.50 Å, O–Rb 2.4 per nm² at 2.76–2.99 Å", "structure": {"cell_A": [[8.875, 6.276, 0.0], [-8.875, 12.552, 0.0], [0.0, 0.0, 50.4]], "symbols": "F Rb Ca F F F Rb Ca F F F Rb Ca F F F Rb Ca F F F Rb Ca F F F Rb Ca F F F Rb Ca F F F Rb Ca F F F Rb Ca F F F Rb Ca F F F Rb Ca F F F Rb Ca F F F Rb Ca F F F Rb Ca F F F Rb Ca F F F Rb Ca F F F Rb Ca F F F Rb Ca F F F Rb Ca F F F Rb Ca F F F Rb Ca F F F Rb Ca F F F Rb Ca F F F Rb Ca F F F Rb Ca F F F Rb Ca F F F Rb Ca F F F Rb Ca F F F Rb Ca F F F Rb Ca F F F Rb Ca F F F Rb Ca F F F Rb Ca F F F Rb Ca F F F Rb Ca F F F Rb Ca F F Gd O O O Gd Gd O O O Gd O Gd O O Gd Gd O O Gd O Gd O O O Gd Gd O O O Gd O Gd O O Gd Gd O O Gd O Gd O O O Gd Gd O O O Gd O Gd O O Gd Gd O O Gd O Gd O O O Gd Gd O O O Gd O Gd O O Gd Gd O O Gd O Gd O O O Gd Gd O O O Gd O Gd O O Gd Gd O O Gd O Gd O O O Gd Gd O O O Gd O Gd O O Gd Gd O O Gd O Gd O O O Gd Gd O O O Gd O Gd O O Gd Gd O O Gd O Gd O O O Gd Gd O O O Gd O Gd O O Gd Gd O O Gd O Gd O O O Gd Gd O O O Gd O Gd O O Gd Gd O O Gd O Gd O O O Gd Gd O O O Gd O Gd O O Gd Gd O O Gd O", "substrate_atoms": 180, "positions_from_the_learned_potential_A": [[-2.22, 8.25, 7.13], [-4.43, 9.38, 8.24], [-2.21, 6.37, 8.16], [4.44, 12.27, 8.03], [-2.22, 10.83, 9.52], [-2.22, 7.57, 9.97], [4.44, 12.52, 11.35], [-2.22, 9.4, 11.26], [-4.44, 9.45, 11.28], [-2.22, 7.84, 12.85], [-2.22, 10.98, 12.85], [-4.44, 9.41, 14.42], [-2.22, 6.28, 14.42], [-4.44, 6.28, 14.42], [-2.22, 10.98, 15.99], [-2.22, 7.84, 15.99], [-4.44, 6.28, 17.56], [-2.22, 9.41, 17.56], [-4.44, 9.41, 17.56], [-2.22, 7.84, 19.12], [-2.22, 10.98, 19.12], [-4.4, 9.53, 20.55], [-2.31, 6.26, 20.66], [-4.52, 6.6, 20.67], [-2.16, 10.59, 21.98], [-2.31, 7.63, 22.42], [3.93, 13.25, 23.42], [-2.18, 9.23, 23.85], [-4.32, 9.84, 23.99], [-1.67, 11.3, 24.52], [-2.22, 14.53, 7.13], [-4.43, 15.65, 8.24], [-2.21, 12.64, 8.16], [-4.43, 12.27, 8.03], [-2.22, 17.11, 9.52], [-2.22, 13.85, 9.97], [-4.44, 12.52, 11.35], [-2.22, 15.68, 11.26], [4.44, 3.17, 11.28], [-2.22, 14.12, 12.85], [6.66, 4.71, 12.85], [4.44, 3.14, 14.42], [-2.22, 12.55, 14.42], [-4.44, 12.55, 14.42], [6.66, 4.71, 15.99], [-2.22, 14.12, 15.99], [-4.44, 12.55, 17.56], [-2.22, 15.69, 17.56], [4.44, 3.14, 17.56], [-2.22, 14.12, 19.12], [6.66, 4.71, 19.12], [4.38, 3.12, 20.51], [-2.08, 12.51, 20.7], [-4.36, 12.65, 20.69], [-1.7, 17.24, 22.15], [-1.72, 14.02, 22.42], [-3.82, 12.66, 23.41], [-0.2, 14.75, 23.91], [-4.58, 15.13, 24.48], [0.22, 16.92, 24.39], [2.22, 1.98, 7.13], [0.0, 3.1, 8.24], [-6.65, 12.64, 8.16], [0.0, 18.55, 8.03], [2.22, 4.56, 9.52], [-6.66, 13.85, 9.97], [0.0, 18.8, 11.35], [2.22, 3.12, 11.26], [0.0, 3.17, 11.28], [2.22, 1.57, 12.85], [2.22, 4.71, 12.85], [0.0, 3.14, 14.42], [-6.66, 12.55, 14.42], [-0.0, 0.0, 14.42], [2.22, 4.71, 15.99], [2.22, 1.57, 15.99], [-0.0, 0.0, 17.56], [2.22, 3.14, 17.56], [0.0, 3.14, 17.56], [2.22, 1.57, 19.12], [2.22, 4.71, 19.12], [-0.1, 3.17, 20.6], [-6.61, 12.57, 20.72], [0.04, 0.2, 20.62], [2.09, 4.41, 22.18], [-6.64, 14.1, 22.41], [-0.12, 0.46, 23.39], [2.09, 3.08, 24.05], [-0.26, 3.14, 23.98], [2.56, 5.36, 24.72], [2.22, 8.25, 7.13], [0.0, 9.38, 8.24], [2.22, 6.37, 8.16], [0.0, 6.0, 8.03], [2.22, 10.83, 9.52], [2.21, 7.57, 9.97], [0.0, 6.25, 11.35], [2.22, 9.4, 11.26], [0.0, 9.45, 11.28], [2.22, 7.84, 12.85], [2.22, 10.98, 12.85], [-0.0, 9.41, 14.42], [2.22, 6.28, 14.42], [0.0, 6.28, 14.42], [2.22, 10.98, 15.99], [2.22, 7.84, 15.99], [-0.0, 6.28, 17.56], [2.22, 9.41, 17.56], [-0.0, 9.41, 17.56], [2.22, 7.84, 19.12], [2.22, 10.98, 19.12], [0.07, 9.38, 20.53], [2.23, 6.2, 20.76], [-0.03, 6.26, 20.67], [2.52, 10.98, 22.13], [2.3, 7.58, 22.51], [-0.2, 5.91, 23.46], [2.86, 7.71, 24.64], [0.04, 8.5, 24.39], [3.58, 9.79, 24.75], [2.22, 14.53, 7.13], [0.0, 15.65, 8.24], [2.22, 12.64, 8.16], [0.0, 12.27, 8.03], [-6.66, 10.83, 9.52], [2.21, 13.85, 9.97], [0.0, 12.52, 11.35], [2.22, 15.68, 11.26], [0.0, 15.72, 11.28], [2.22, 14.12, 12.85], [-6.66, 10.98, 12.85], [0.0, 15.69, 14.42], [2.22, 12.55, 14.42], [-0.0, 12.55, 14.42], [-6.66, 10.98, 15.99], [2.22, 14.12, 15.99], [-0.0, 12.55, 17.56], [-6.66, 9.41, 17.56], [0.0, 15.69, 17.56], [2.22, 14.12, 19.12], [-6.66, 10.98, 19.12], [0.01, 15.79, 20.48], [2.12, 12.55, 20.68], [0.01, 12.22, 20.32], [-6.57, 11.02, 22.35], [1.22, 13.93, 22.3], [1.05, 11.16, 24.31], [-6.34, 10.6, 24.56], [2.0, 14.66, 24.66], [-5.82, 12.68, 25.14], [6.66, 8.25, 7.13], [4.44, 9.38, 8.24], [6.66, 6.37, 8.16], [4.44, 6.0, 8.03], [-2.22, 4.56, 9.52], [6.65, 7.57, 9.97], [4.44, 6.25, 11.35], [6.66, 9.4, 11.26], [4.44, 9.45, 11.28], [6.66, 7.84, 12.85], [-2.22, 4.71, 12.85], [4.44, 9.41, 14.42], [6.66, 6.28, 14.42], [4.44, 6.28, 14.42], [-2.22, 4.71, 15.99], [6.66, 7.84, 15.99], [4.44, 6.28, 17.56], [-2.22, 3.14, 17.56], [4.44, 9.41, 17.56], [6.66, 7.84, 19.12], [-2.22, 4.71, 19.12], [4.34, 9.41, 20.7], [6.66, 6.3, 20.71], [4.45, 6.03, 20.8], [-2.4, 4.59, 22.17], [6.52, 7.98, 22.32], [5.22, 5.0, 23.86], [6.28, 9.72, 24.05], [5.23, 7.65, 24.76], [-3.37, 5.46, 24.83], [3.35, 7.68, 43.16], [0.35, 3.89, 43.2], [-1.19, 16.72, 43.27], [3.34, 5.46, 43.11], [5.58, 4.95, 42.98], [1.18, 11.3, 42.98], [-3.61, 15.38, 42.84], [5.41, 7.33, 42.91], [2.92, 9.89, 43.01], [-1.49, 14.55, 42.84], [-0.15, 10.25, 41.69], [1.79, 4.97, 41.66], [1.97, 7.35, 41.54], [-2.61, 3.7, 41.39], [4.22, 11.0, 41.43], [-0.26, 17.36, 41.37], [2.12, 2.7, 41.24], [6.42, 5.38, 41.01], [6.57, 7.75, 41.1], [-0.4, 15.09, 41.02], [1.0, 10.82, 39.67], [-3.61, 15.26, 39.63], [2.86, 5.33, 39.66], [3.19, 9.96, 39.54], [2.79, 7.72, 39.46], [-1.7, 13.99, 39.47], [5.03, 7.37, 39.41], [0.59, 8.64, 39.31], [-1.07, 2.31, 39.3], [5.1, 4.97, 39.25], [-0.26, 5.44, 37.97], [-4.85, 14.4, 37.88], [1.73, 11.88, 37.88], [6.7, 5.58, 37.75], [1.94, 4.77, 37.65], [6.38, 7.9, 37.65], [6.06, 10.23, 37.56], [2.16, 7.08, 37.43], [-0.13, 7.68, 37.42], [4.14, 4.1, 37.34], [-1.23, 13.97, 36.01], [4.98, 7.22, 35.95], [3.3, 10.36, 35.94], [-1.17, 2.18, 35.84], [1.11, 11.23, 35.78], [5.57, 4.97, 35.78], [0.69, 8.97, 35.71], [1.02, 4.19, 35.62], [-1.38, 16.23, 35.61], [2.9, 8.12, 35.55], [4.27, 3.92, 34.21], [6.21, 8.11, 34.13], [-2.47, 13.62, 34.13], [1.81, 6.83, 33.99], [-0.27, 17.32, 33.9], [4.16, 11.04, 33.9], [6.52, 5.84, 33.81], [1.92, 11.6, 33.67], [2.11, 4.56, 33.67], [4.06, 8.75, 33.58], [5.43, 4.55, 32.25], [0.83, 9.0, 32.19], [7.31, 8.49, 32.18], [-1.24, 16.25, 32.09], [-1.66, 13.99, 32.02], [2.76, 7.7, 32.02], [0.62, 4.22, 31.96], [-3.85, 14.87, 31.87], [3.35, 5.46, 31.85], [0.68, 11.25, 31.79], [4.18, 8.59, 30.53], [-0.41, 17.55, 30.42], [6.19, 5.61, 30.45], [2.26, 2.45, 30.27], [6.39, 7.9, 30.23], [1.93, 4.75, 30.2], [1.6, 7.1, 30.1], [-2.31, 13.31, 29.96], [4.36, 10.81, 29.96], [-0.3, 0.98, 29.85], [3.2, 7.7, 28.59], [0.54, 4.08, 28.5], [-1.16, 16.52, 28.57], [3.27, 5.35, 28.46], [5.5, 4.89, 28.38], [1.25, 11.26, 28.32], [-3.8, 15.23, 28.27], [5.41, 7.27, 28.28], [3.14, 9.94, 28.18], [-1.6, 14.31, 28.03], [-0.11, 10.27, 26.95], [1.73, 5.05, 26.84], [2.02, 7.43, 26.71], [6.31, 9.75, 26.54], [-4.79, 14.14, 26.55], [-0.32, 17.2, 26.64], [2.21, 2.9, 26.4], [6.38, 5.29, 26.39], [6.6, 7.53, 26.56], [-0.39, 14.91, 26.19], [-5.52, 10.81, 43.16], [0.35, 13.31, 43.2], [-1.19, 7.31, 43.27], [-5.53, 8.6, 43.11], [-3.29, 8.09, 42.98], [1.18, 1.89, 42.98], [-3.61, 5.96, 42.84], [-3.47, 10.47, 42.91], [-5.96, 13.02, 43.01], [-1.49, 5.14, 42.84], [-0.15, 0.84, 41.69], [1.79, 14.38, 41.66], [-6.91, 10.49, 41.54], [-2.61, 13.11, 41.39], [-4.66, 14.14, 41.43], [-0.26, 7.94, 41.37], [2.12, 12.11, 41.24], [-2.46, 8.52, 41.01], [-2.31, 10.89, 41.1], [-0.4, 5.67, 41.02], [1.0, 1.4, 39.67], [-3.61, 5.85, 39.63], [2.86, 14.74, 39.66], [-5.68, 13.09, 39.54], [-6.09, 10.85, 39.46], [-1.7, 4.57, 39.47], [-3.84, 10.51, 39.41], [-8.29, 11.78, 39.31], [-1.07, 11.73, 39.3], [-3.77, 8.1, 39.25], [-0.26, 14.85, 37.97], [4.02, 11.27, 37.88], [1.73, 2.46, 37.88], [-2.17, 8.72, 37.75], [1.94, 14.18, 37.65], [-2.49, 11.04, 37.65], [-2.81, 13.36, 37.56], [-6.72, 10.21, 37.43], [-0.13, 17.1, 37.42], [-4.73, 7.23, 37.34], [-1.23, 4.55, 36.01], [-3.9, 10.35, 35.95], [-5.57, 13.49, 35.94], [-1.17, 11.59, 35.84], [1.11, 1.82, 35.78], [-3.31, 8.11, 35.78], [-8.19, 12.11, 35.71], [1.02, 13.6, 35.62], [-1.38, 6.81, 35.61], [-5.97, 11.26, 35.55], [-4.61, 7.06, 34.21], [-2.66, 11.25, 34.13], [-2.47, 4.21, 34.13], [1.81, 16.24, 33.99], [-0.27, 7.91, 33.9], [-4.71, 14.18, 33.9], [-2.35, 8.98, 33.81], [1.92, 2.19, 33.67], [2.11, 13.98, 33.67], [-4.82, 11.89, 33.58], [-3.45, 7.69, 32.25], [-8.05, 12.14, 32.19], [-1.57, 11.62, 32.18], [-1.24, 6.84, 32.09], [-1.66, 4.58, 32.02], [-6.12, 10.84, 32.02], [0.62, 13.63, 31.96], [-3.85, 5.46, 31.87], [-5.53, 8.59, 31.85], [0.68, 1.84, 31.79], [-4.73, 11.72, 30.52], [-0.43, 8.15, 30.41], [-2.71, 8.74, 30.43], [2.31, 11.86, 30.31], [-2.52, 11.03, 30.25], [1.96, 14.17, 30.22], [1.61, 16.5, 30.11], [-2.27, 3.91, 29.94], [-4.61, 13.94, 29.97], [-0.29, 10.4, 29.89], [-5.7, 10.82, 28.56], [0.53, 13.46, 28.54], [-1.17, 7.26, 28.51], [-5.57, 8.45, 28.47], [-3.32, 8.11, 28.28], [1.11, 1.84, 28.21], [-3.67, 5.82, 28.22], [-3.47, 10.43, 28.27], [-5.88, 13.1, 28.19], [-1.51, 4.94, 27.95], [-0.2, 0.66, 26.82], [1.72, 14.35, 26.88], [-6.97, 10.38, 26.79], [-2.85, 13.03, 26.69], [4.24, 11.01, 26.55], [-0.24, 7.97, 26.62], [2.42, 12.26, 26.55], [-2.39, 8.71, 26.2], [-2.13, 10.92, 26.63], [-0.26, 5.77, 26.29]], "relaxed_positions_A": [[-2.22, 8.25, 7.13], [-4.43, 9.38, 8.24], [-2.21, 6.37, 8.16], [4.44, 12.27, 8.03], [-2.22, 10.83, 9.52], [-2.22, 7.57, 9.97], [4.44, 12.52, 11.35], [-2.22, 9.4, 11.26], [-4.44, 9.45, 11.28], [-2.22, 7.84, 12.85], [-2.22, 10.98, 12.85], [-4.44, 9.41, 14.42], [-2.22, 6.28, 14.42], [-4.44, 6.28, 14.42], [-2.22, 10.98, 15.99], [-2.22, 7.84, 15.99], [-4.44, 6.28, 17.56], [-2.22, 9.41, 17.56], [-4.44, 9.41, 17.56], [-2.22, 7.84, 19.12], [-2.22, 10.98, 19.12], [-4.4, 9.53, 20.55], [-2.31, 6.26, 20.66], [-4.52, 6.6, 20.63], [-2.18, 10.58, 21.95], [-2.34, 7.62, 22.4], [3.92, 13.23, 23.4], [-2.18, 9.23, 23.83], [-4.3, 9.87, 24.0], [-1.63, 11.3, 24.46], [-2.22, 14.53, 7.13], [-4.43, 15.65, 8.24], [-2.21, 12.64, 8.16], [-4.43, 12.27, 8.03], [-2.22, 17.11, 9.52], [-2.22, 13.85, 9.97], [-4.44, 12.52, 11.35], [-2.22, 15.68, 11.26], [4.44, 3.17, 11.28], [-2.22, 14.12, 12.85], [6.66, 4.71, 12.85], [4.44, 3.14, 14.42], [-2.22, 12.55, 14.42], [-4.44, 12.55, 14.42], [6.66, 4.71, 15.99], [-2.22, 14.12, 15.99], [-4.44, 12.55, 17.56], [-2.22, 15.69, 17.56], [4.44, 3.14, 17.56], [-2.22, 14.12, 19.12], [6.66, 4.71, 19.12], [4.4, 3.13, 20.54], [-2.08, 12.5, 20.7], [-4.36, 12.66, 20.68], [-1.74, 17.24, 22.13], [-1.72, 14.05, 22.38], [-3.79, 12.66, 23.42], [-0.21, 14.72, 23.91], [-4.61, 15.12, 24.41], [0.22, 16.89, 24.36], [2.22, 1.98, 7.13], [0.0, 3.1, 8.24], [-6.65, 12.64, 8.16], [0.0, 18.55, 8.03], [2.22, 4.56, 9.52], [-6.66, 13.85, 9.97], [0.0, 18.8, 11.35], [2.22, 3.12, 11.26], [0.0, 3.17, 11.28], [2.22, 1.57, 12.85], [2.22, 4.71, 12.85], [0.0, 3.14, 14.42], [-6.66, 12.55, 14.42], [0.0, 0.0, 14.42], [2.22, 4.71, 15.99], [2.22, 1.57, 15.99], [0.0, 0.0, 17.56], [2.22, 3.14, 17.56], [0.0, 3.14, 17.56], [2.22, 1.57, 19.12], [2.22, 4.71, 19.12], [-0.1, 3.15, 20.65], [-6.62, 12.58, 20.73], [0.03, 0.18, 20.59], [2.07, 4.41, 22.15], [-6.71, 14.12, 22.37], [-0.13, 0.45, 23.39], [2.07, 3.09, 24.02], [-0.28, 3.13, 23.94], [2.56, 5.36, 24.67], [2.22, 8.25, 7.13], [0.0, 9.38, 8.24], [2.22, 6.37, 8.16], [0.0, 6.0, 8.03], [2.22, 10.83, 9.52], [2.21, 7.57, 9.97], [0.0, 6.25, 11.35], [2.22, 9.4, 11.26], [0.0, 9.45, 11.28], [2.22, 7.84, 12.85], [2.22, 10.98, 12.85], [0.0, 9.41, 14.42], [2.22, 6.28, 14.42], [0.0, 6.28, 14.42], [2.22, 10.98, 15.99], [2.22, 7.84, 15.99], [0.0, 6.28, 17.56], [2.22, 9.41, 17.56], [0.0, 9.41, 17.56], [2.22, 7.84, 19.12], [2.22, 10.98, 19.12], [0.08, 9.38, 20.56], [2.22, 6.2, 20.76], [-0.04, 6.28, 20.66], [2.51, 10.97, 22.11], [2.31, 7.62, 22.47], [-0.22, 5.9, 23.47], [2.87, 7.7, 24.6], [0.03, 8.49, 24.35], [3.62, 9.77, 24.71], [2.22, 14.53, 7.13], [0.0, 15.65, 8.24], [2.22, 12.64, 8.16], [0.0, 12.27, 8.03], [-6.66, 10.83, 9.52], [2.21, 13.85, 9.97], [0.0, 12.52, 11.35], [2.22, 15.68, 11.26], [0.0, 15.72, 11.28], [2.22, 14.12, 12.85], [-6.66, 10.98, 12.85], [0.0, 15.69, 14.42], [2.22, 12.55, 14.42], [0.0, 12.55, 14.42], [-6.66, 10.98, 15.99], [2.22, 14.12, 15.99], [0.0, 12.55, 17.56], [-6.66, 9.41, 17.56], [0.0, 15.69, 17.56], [2.22, 14.12, 19.12], [-6.66, 10.98, 19.12], [-0.01, 15.8, 20.5], [2.1, 12.56, 20.68], [-0.0, 12.22, 20.27], [-6.57, 11.02, 22.32], [1.2, 13.91, 22.28], [1.09, 11.1, 24.34], [-6.33, 10.6, 24.54], [2.0, 14.67, 24.63], [-5.83, 12.68, 25.1], [6.66, 8.25, 7.13], [4.44, 9.38, 8.24], [6.66, 6.37, 8.16], [4.44, 6.0, 8.03], [-2.22, 4.56, 9.52], [6.65, 7.57, 9.97], [4.44, 6.25, 11.35], [6.66, 9.4, 11.26], [4.44, 9.45, 11.28], [6.66, 7.84, 12.85], [-2.22, 4.71, 12.85], [4.44, 9.41, 14.42], [6.66, 6.28, 14.42], [4.44, 6.28, 14.42], [-2.22, 4.71, 15.99], [6.66, 7.84, 15.99], [4.44, 6.28, 17.56], [-2.22, 3.14, 17.56], [4.44, 9.41, 17.56], [6.66, 7.84, 19.12], [-2.22, 4.71, 19.12], [4.32, 9.39, 20.71], [6.65, 6.31, 20.71], [4.44, 6.05, 20.73], [-2.39, 4.57, 22.13], [6.53, 7.98, 22.29], [5.23, 4.99, 23.88], [6.27, 9.72, 24.03], [5.22, 7.63, 24.71], [-3.35, 5.46, 24.77], [3.37, 7.68, 43.27], [0.37, 3.89, 43.3], [-1.17, 16.72, 43.37], [3.36, 5.46, 43.22], [5.6, 4.95, 43.09], [1.2, 11.3, 43.09], [-3.6, 15.38, 42.95], [5.42, 7.33, 43.02], [2.93, 9.89, 43.12], [-1.47, 14.55, 42.95], [-0.14, 10.25, 41.8], [1.81, 4.97, 41.76], [1.98, 7.35, 41.64], [-2.6, 3.7, 41.5], [4.23, 11.01, 41.53], [-0.25, 17.36, 41.48], [2.14, 2.7, 41.35], [6.43, 5.38, 41.11], [6.58, 7.75, 41.2], [-0.39, 15.09, 41.12], [1.02, 10.82, 39.77], [-3.6, 15.26, 39.74], [2.88, 5.33, 39.77], [3.21, 9.96, 39.64], [2.8, 7.72, 39.56], [-1.68, 13.99, 39.57], [5.05, 7.38, 39.52], [0.6, 8.64, 39.42], [-1.06, 2.32, 39.4], [5.12, 4.97, 39.35], [-0.24, 5.44, 38.08], [-4.84, 14.41, 37.99], [1.74, 11.88, 37.99], [6.72, 5.58, 37.86], [1.96, 4.77, 37.76], [6.4, 7.9, 37.76], [6.08, 10.23, 37.67], [2.17, 7.08, 37.53], [-0.12, 7.68, 37.53], [4.16, 4.1, 37.44], [-1.22, 13.97, 36.11], [4.99, 7.22, 36.05], [3.32, 10.36, 36.04], [-1.15, 2.18, 35.94], [1.12, 11.24, 35.88], [5.58, 4.97, 35.88], [0.7, 8.97, 35.82], [1.03, 4.19, 35.72], [-1.37, 16.23, 35.71], [2.92, 8.12, 35.65], [4.28, 3.92, 34.32], [6.23, 8.11, 34.24], [-2.45, 13.62, 34.24], [1.82, 6.83, 34.1], [-0.26, 17.32, 34.01], [4.18, 11.04, 34.01], [6.54, 5.85, 33.92], [1.93, 11.6, 33.78], [2.13, 4.56, 33.78], [4.07, 8.75, 33.69], [5.44, 4.56, 32.36], [0.84, 9.0, 32.3], [7.32, 8.49, 32.29], [-1.22, 16.26, 32.19], [-1.64, 13.99, 32.13], [2.77, 7.7, 32.13], [0.63, 4.22, 32.07], [-3.84, 14.87, 31.97], [3.36, 5.46, 31.96], [0.69, 11.26, 31.9], [4.19, 8.61, 30.59], [-0.4, 17.54, 30.49], [6.19, 5.6, 30.5], [2.26, 2.46, 30.33], [6.41, 7.91, 30.3], [1.94, 4.75, 30.27], [1.62, 7.1, 30.16], [-2.28, 13.32, 30.02], [4.38, 10.83, 30.02], [-0.28, 0.96, 29.91], [3.21, 7.71, 28.63], [0.56, 4.09, 28.52], [-1.14, 16.52, 28.58], [3.28, 5.36, 28.5], [5.52, 4.89, 28.42], [1.25, 11.26, 28.37], [-3.79, 15.22, 28.29], [5.44, 7.28, 28.31], [3.15, 9.96, 28.21], [-1.59, 14.31, 28.06], [-0.11, 10.27, 26.95], [1.77, 5.05, 26.83], [2.06, 7.44, 26.68], [6.3, 9.77, 26.53], [-4.8, 14.15, 26.54], [-0.3, 17.21, 26.63], [2.2, 2.9, 26.37], [6.37, 5.28, 26.37], [6.59, 7.53, 26.54], [-0.38, 14.9, 26.18], [-5.51, 10.81, 43.27], [0.37, 13.31, 43.3], [-1.17, 7.31, 43.37], [-5.52, 8.6, 43.22], [-3.28, 8.09, 43.09], [1.2, 1.89, 43.09], [-3.6, 5.96, 42.95], [-3.45, 10.47, 43.02], [-5.94, 13.03, 43.12], [-1.47, 5.14, 42.95], [-0.14, 0.84, 41.8], [1.81, 14.38, 41.76], [-6.89, 10.49, 41.64], [-2.6, 13.11, 41.5], [-4.64, 14.14, 41.53], [-0.25, 7.94, 41.48], [2.14, 12.11, 41.35], [-2.44, 8.52, 41.11], [-2.29, 10.89, 41.2], [-0.39, 5.68, 41.12], [1.02, 1.4, 39.77], [-3.6, 5.85, 39.74], [2.88, 14.74, 39.77], [-5.67, 13.1, 39.64], [-6.07, 10.86, 39.56], [-1.68, 4.58, 39.57], [-3.83, 10.51, 39.52], [-8.27, 11.78, 39.42], [-1.06, 11.73, 39.4], [-3.76, 8.1, 39.35], [-0.24, 14.85, 38.08], [4.04, 11.27, 37.99], [1.74, 2.46, 37.99], [-2.16, 8.72, 37.86], [1.96, 14.18, 37.76], [-2.48, 11.04, 37.76], [-2.8, 13.36, 37.67], [-6.7, 10.21, 37.53], [-0.12, 17.1, 37.53], [-4.72, 7.23, 37.44], [-1.22, 4.55, 36.11], [-3.88, 10.36, 36.05], [-5.56, 13.5, 36.04], [-1.15, 11.59, 35.94], [1.12, 1.82, 35.88], [-3.29, 8.11, 35.88], [-8.17, 12.11, 35.82], [1.03, 13.6, 35.72], [-1.37, 6.81, 35.71], [-5.96, 11.26, 35.65], [-4.59, 7.06, 34.32], [-2.65, 11.25, 34.24], [-2.45, 4.21, 34.24], [1.82, 16.24, 34.1], [-0.26, 7.91, 34.01], [-4.7, 14.18, 34.01], [-2.34, 8.98, 33.92], [1.93, 2.19, 33.78], [2.13, 13.98, 33.78], [-4.81, 11.89, 33.69], [-3.43, 7.69, 32.36], [-8.03, 12.14, 32.3], [-1.55, 11.63, 32.29], [-1.22, 6.84, 32.19], [-1.64, 4.58, 32.13], [-6.1, 10.84, 32.13], [0.63, 13.64, 32.07], [-3.84, 5.46, 31.97], [-5.51, 8.6, 31.96], [0.69, 1.84, 31.9], [-4.71, 11.74, 30.58], [-0.42, 8.14, 30.48], [-2.71, 8.72, 30.46], [2.32, 11.87, 30.38], [-2.5, 11.03, 30.31], [1.97, 14.18, 30.29], [1.63, 16.5, 30.17], [-2.23, 3.93, 30.0], [-4.59, 13.95, 30.03], [-0.27, 10.38, 29.94], [-5.69, 10.83, 28.6], [0.54, 13.46, 28.56], [-1.14, 7.24, 28.52], [-5.57, 8.46, 28.51], [-3.31, 8.11, 28.31], [1.11, 1.84, 28.25], [-3.66, 5.82, 28.24], [-3.45, 10.45, 28.3], [-5.88, 13.11, 28.21], [-1.49, 4.94, 27.97], [-0.2, 0.67, 26.82], [1.75, 14.34, 26.87], [-6.94, 10.39, 26.77], [-2.83, 13.06, 26.64], [4.25, 11.01, 26.55], [-0.22, 7.97, 26.61], [2.42, 12.25, 26.52], [-2.4, 8.71, 26.18], [-2.13, 10.93, 26.61], [-0.25, 5.75, 26.26]], "largest_force_eV_per_A": 0.01}, "notes_on_the_results": {"warnings": ["RbCaF₃'s bare levels, and so the dipole, are those of its partly filled plane, and may be far from a real surface's. So may the line-up, where the crystals hardly bond.", "The joined cell has rearranged, moving an atom of F in RbCaF₃ by 2.7 Å, and another search could end elsewhere.", "Alone, the slab of RbCaF₃ has rearranged, moving an atom of Ca by 3.6 Å. Its bare levels are that slab's, and the work is measured against it."]}, "run_times": ["structure search with the learned potential PET-MAD and D3 (380 atoms): 2,892 s on 16 vCPUs (AMD EPYC).", "r²SCAN+rVV10 potentials and edges of a bulk crystal in our DFT code (5 atoms): 3 s on 16 vCPUs (AMD EPYC).", "HSE06 band edges of a bulk crystal in our DFT code (5 atoms): 7 s on 16 vCPUs (Intel Xeon).", "r²SCAN+rVV10 potentials and edges of a bulk crystal in our DFT code (40 atoms): 15 s on 16 vCPUs (AMD EPYC).", "HSE06 band edges of a bulk crystal in our DFT code (40 atoms): 206 s on 60 vCPUs (AMD EPYC).", "r²SCAN+rVV10 relaxation of a slab in our DFT code, 4 runs (380 atoms): 2,514 to 6,734 s each on 60 vCPUs (AMD EPYC, Intel Xeon).", "r²SCAN+rVV10 single point of a slab in our DFT code, 2 runs (380 atoms): 703 to 910 s each on 60 vCPUs (AMD EPYC).", "r²SCAN+rVV10 relaxation of a slab in our DFT code (180 atoms): 310 s on 16 vCPUs (AMD EPYC).", "r²SCAN+rVV10 single point of a slab in our DFT code (180 atoms): 153 s on 16 vCPUs (AMD EPYC).", "r²SCAN+rVV10 relaxation of a slab in our DFT code, 2 runs (200 atoms): 1,508 to 1,986 s each on 16 vCPUs (AMD EPYC).", "r²SCAN+rVV10 single point of a slab in our DFT code, 2 runs (200 atoms): 413 to 592 s each on 16 vCPUs (AMD EPYC)."]}